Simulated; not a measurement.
{"material": "P-6m2 MoP(10-10) on P-1 HfZrO₄(001) [baddeleyite (001)]", "family": "metals on semiconductors and insulators", "design": {"substrate": "HfZrO4", "film": "MoP", "fit": 1}, "method": "One abrupt interface between two stoichiometric slabs in vacuum, at 0 K, with the film strained to the substrate. Indices are on the axes of each space group's standard setting. Each crystal was relaxed beforehand in r²SCAN+rVV10 in VASP. The learned potential PET-MAD ranked its faces and endings, and with D3 chose the arrangement, and but for magnetic metals and some other magnets set the film's thinning and inner displacements and each slab's far face, which DFT holds as they are. r²SCAN+rVV10 in our DFT code (PAW, 480 eV, dipole correction) relaxed up to 6 Å on each side of the interface, and the same atoms of each slab alone, for up to three pairs of endings. The values are those of the pair with the highest work of separation less the cost of its two cuts, which is the potential's less what the bare slabs gain in DFT. Band edges are those of the unstrained bulk crystals in HSE06, plus any spin–orbit shift from r²SCAN in VASP, lined up by the atoms' potentials in each slab's middle, and followed to the interface along any field there.", "check_against_measurements": {"summary": "The barriers were compared with published measurements on 249 pairs, whatever face was measured and with a pair's two barriers related by its measured gap, and were 0.45 eV off for electrons and 0.53 for holes (root mean square), with the largest misses on wide gaps. Their differences between two substrates under one metal beat predicting none, though for electrons only narrowly without the gaps of over 5 eV, but those between two metals on one substrate didn't: they were 0.44 eV off against 0.38, though 70% of those measured at 0.2 eV or more had the right sign. The works were compared with those of 62 pairs, mostly from liquid drops on ceramics or glass and then raised by 28% (the median by which the solid metals' calculated surface energies exceed their liquids' measured surface tensions), and were 0.76 J/m² too high on average, most of all on nitrides, SiC and diamond, and their differences were worse than predicting none (1.04 against 0.54 J/m²). The dipole is unchecked. Where two metals' barriers were calculated to differ by 0.65 eV or more, the measured difference was typically a third of that, so a ranking of metals is the calculation's, and may not hold in real contacts. The 25 electron barriers that were calculated at 0.6 eV or less, with 1.5 eV or more for holes, were 0.5 eV too low on average. About a fifth of the library was added after this comparison: most of its magnets, ordered alloys and semimetals, every crystal of over 24 atoms, and those with Pr, Nd or a noble gas. Eleven electron barriers with those metals, seven of them Cr's, were then 0.77 eV off, or 0.43 without Cr on BN, which was 2.2 eV too low. Three more were stopped unfinished.", "properties": {"electron barrier": {"bar": "missed, with an error in a change of substrate of 0.63 eV, against a bar of 0.40 and 1.31 for predicting no change", "least_change_taken_as_resolved": "0.65 eV"}, "hole barrier": {"bar": "missed, with an error in a change of substrate of 0.80 eV, against a bar of 0.40 and 1.71 for predicting no change", "least_change_taken_as_resolved": "0.8 eV"}}, "failed": {"a barrier's change between two metals on one substrate": "an error of 0.44 eV, against a bar of 0.40 and 0.38 for predicting no change", "work of separation": "an error in a change of 1.04 J/m², against a bar of 0.45 and 0.54 for predicting no change"}}, "known_limit": "Against measurements of liquid metals on crystals with a gap, this method's works of separation did worse than predicting no change. They are those of ideal, clean faces, and can be many times the measured ones, above all on diamond, SiC and nitrides.", "warnings": ["HfZrO₄ is a small ordered cell, which stands for a crystal whose mixed atoms are usually disordered. Its gap and band edges may differ from a random one's by a few tenths of an eV.", "Nothing tests how far the two crystals would react in time, or whether this interface could be grown. Other faces, endings or oxygen contents can give very different values."], "caution": "Some of these results are doubtful; see the notes after them.", "substrate": {"formula": "HfZrO4", "space_group": "P-1", "lattice_lengths_A": [5.118, 5.194, 5.295], "face": "(001)", "cells_in_the_ending": 1, "outer_planes_before_relaxing": "O, ZrO at 0.8 Å, HfO at 1.6 Å, O₂ at 2.5 Å (the cut goes through a plane of O₂, and leaves it partly filled, with O)", "on_the_relaxed_bare_face": "each element's outermost atom lies at a depth of 0.0 Å for O, 0.9 Å for Zr and 1.2 Å for Hf", "hse06_gap_eV": 5.37, "r2scan_rvv10_gap_without_spin_orbit_coupling_eV": 4.29, "spin_orbit_coupling_included": true, "bare_ionisation_energy_eV": 8.3, "bare_electron_affinity_eV": 2.93}, "film": {"formula": "MoP", "space_group": "P-6m2", "lattice_lengths_A": [3.229, 3.229, 3.18], "face": "(10-10)", "cells_in_the_ending": 1, "outer_planes_before_relaxing": "P, Mo at 0.9 Å, P at 2.8 Å", "on_the_relaxed_bare_face": "each element's outermost atom lies at a depth of 0.0 Å for P and 1.0 Å for Mo", "note": "The lattice lengths are the unstrained crystal's, and the bare levels the strained film's.", "bare_work_function_eV": 5.42}, "fit": "5 cells of MoP(10-10) on 2 of HfZrO₄(001), with [1-216] along [1-10], in 53.2 Å² and 146 atoms; the film is strained by +2.1% and +1.4% in the plane and −1.1% along its normal", "values": {"electron_barrier_eV": 1.97, "hole_barrier_eV": 3.4, "work_of_separation_J_per_m2": 1.02, "shortest_distance_across_A": 1.63, "interface_dipole_eV": 0.52}, "standard_errors": {}, "definitions": {"electron_barrier_eV": "The substrate's conduction edge less the Fermi level.", "hole_barrier_eV": "The Fermi level less the substrate's valence edge.", "work_of_separation_J_per_m2": "The energy to part the interface into two relaxed slabs, with the film still strained.", "shortest_distance_across_A": "The shortest distance between an atom of the substrate and one of the film.", "interface_dipole_eV": "How far joining raises the film's levels against the substrate's, from where a common vacuum level puts them."}, "search": ["the learned potential PET-MAD, with D3's dispersion, relaxed 32 placings of 2 pairs of endings, and has a work of separation of 1.31 J/m² for this one", "HfZrO₄ ends, before relaxing and in one cell of its face, in O, ZrO at 0.8 Å, HfO at 1.6 Å, O₂ at 2.5 Å (the cut goes through a plane of O₂, and leaves it partly filled, with O)", "MoP ends, before relaxing and in one cell of its face, in P, Mo at 0.9 Å, P at 2.8 Å", "HfZrO₄'s indices are on its ordered cell's axes, and its (001) is the (001) face of its parent baddeleyite"], "other_endings": ["in the same DFT with HfZrO₄ ending in O, HfO at 0.8 Å, ZrO at 1.5 Å, O₂ at 2.5 Å (the cut goes through a plane of O₂, and leaves it partly filled, with O), which ranks 0.12 J/m² behind: electron barrier 1.76 eV, hole barrier 3.61 eV, dipole +0.67 eV and work of separation 0.95 J/m², with a bare ionisation energy of 8.36 eV for HfZrO₄ and P–O nearest across (its joined cell's furthest atom, of O, moved 0.77 Å)"], "bonding": "shortest distance across 1.63 Å (P–O, the film's atom first); contacts within 1.17 times their covalent radii and 0.7 Å of both atoms' shortest: P–O 3.8 per nm² at 1.63–1.64 Å, P–Zr 3.8 per nm² at 2.67–2.88 Å, P–Hf 3.8 per nm² at 2.97–3.21 Å, Mo–Zr 1.9 per nm² at 3.42 Å", "structure": {"cell_A": [[-5.106, 5.194, 0.0], [-5.131, -5.194, 0.0], [0.0, 0.0, 48.0]], "symbols": "O O Zr Hf O O O O Hf Zr O O O O Zr Hf O O O O Hf Zr O O O O Zr Hf O O O O Hf Zr O O O O Zr Hf O O O O Hf Zr O O O O Zr Hf O O O O Hf Zr O O O O Zr Hf O O O O Hf Zr O O O O Zr Hf O O O O Hf Zr O O O O Zr Hf O O O O Hf Zr O O Mo P Mo P Mo P Mo P Mo P Mo P Mo P Mo P Mo P Mo P Mo P Mo P Mo P Mo P Mo P Mo P Mo P Mo P Mo P Mo P Mo P Mo P Mo P Mo P Mo P", "substrate_atoms": 96, "positions_from_the_learned_potential_A": [[-7.44, -1.47, 7.11], [-5.14, -4.12, 7.45], [-8.68, -0.18, 8.0], [-6.31, -2.71, 8.28], [-4.76, 3.68, 8.77], [-2.76, 1.36, 9.17], [-7.5, -1.19, 9.68], [-5.56, -3.47, 10.21], [-3.85, 2.86, 10.59], [-1.61, 0.26, 10.97], [-5.05, 4.31, 11.33], [-3.2, 1.36, 11.93], [-7.86, -1.33, 12.24], [-0.9, 0.89, 12.93], [-9.41, -0.19, 13.2], [-7.2, -2.78, 13.63], [-5.47, -1.71, 13.91], [-3.63, 1.3, 14.61], [-8.27, -1.25, 14.83], [-6.44, -3.44, 15.53], [-4.7, 2.83, 15.81], [-2.49, 0.24, 16.23], [-5.88, -0.85, 16.51], [-4.07, 1.37, 17.22], [-8.69, -1.33, 17.44], [-1.76, 0.88, 18.15], [-5.15, -0.21, 18.42], [-2.93, 2.4, 18.85], [-6.34, -1.72, 19.13], [-4.5, 1.28, 19.83], [-4.0, 3.93, 20.05], [-2.18, 1.75, 20.75], [-5.58, -2.38, 21.03], [-3.36, 0.23, 21.46], [-6.75, -0.86, 21.73], [-4.93, 1.34, 22.44], [-4.42, 3.85, 22.68], [-2.66, 0.8, 23.43], [-6.03, -0.23, 23.66], [-3.79, 2.39, 24.03], [-7.09, -1.88, 24.27], [-5.36, -3.96, 25.12], [-4.81, 3.91, 25.34], [-3.04, 1.8, 26.03], [-6.47, -2.36, 26.27], [-4.03, 0.19, 26.6], [-7.44, -0.68, 26.61], [-4.9, -3.16, 27.58], [-2.32, -1.47, 7.11], [-5.13, 1.07, 7.45], [-3.56, -0.18, 8.0], [-6.3, 2.48, 8.28], [-4.77, -1.52, 8.77], [-7.87, 1.36, 9.17], [-2.38, -1.19, 9.68], [-5.55, 1.72, 10.21], [-3.86, -2.34, 10.59], [-6.73, 0.26, 10.97], [-5.06, -0.89, 11.33], [-8.32, 1.36, 11.93], [-2.74, -1.33, 12.24], [-6.02, 0.89, 12.93], [-4.29, -0.19, 13.2], [-7.19, 2.41, 13.63], [-5.46, 3.48, 13.91], [-8.75, 1.3, 14.61], [-3.15, -1.25, 14.83], [-6.43, 1.76, 15.53], [-4.72, -2.37, 15.81], [-7.61, 0.24, 16.23], [-5.87, 4.34, 16.51], [-4.09, -3.83, 17.22], [-3.58, -1.33, 17.44], [-6.88, 0.88, 18.15], [-5.14, 4.99, 18.42], [-2.95, -2.79, 18.85], [-6.32, 3.47, 19.13], [-4.51, -3.91, 19.83], [-4.01, -1.26, 20.05], [-7.29, 1.75, 20.75], [-5.57, 2.82, 21.03], [-8.47, 0.23, 21.46], [-1.63, -0.86, 21.73], [-4.96, -3.85, 22.47], [-4.44, -1.35, 22.69], [-7.78, 0.8, 23.4], [-0.9, -0.22, 23.66], [-3.83, -2.83, 24.05], [-1.99, -1.87, 24.21], [-5.28, 1.26, 25.03], [-4.84, -1.29, 25.37], [-8.1, 1.74, 25.9], [-6.44, 2.79, 26.15], [-9.17, 0.19, 26.63], [-2.3, -0.77, 26.65], [-5.8, 1.29, 27.56], [-1.25, 1.12, 40.89], [-4.33, -3.04, 40.25], [-5.87, -2.52, 38.34], [-3.82, -1.48, 37.44], [-1.25, 1.12, 35.58], [-4.33, -3.04, 34.67], [-5.86, -2.52, 32.83], [-3.81, -1.48, 31.93], [-5.36, -0.96, 30.17], [-4.45, -3.04, 29.17], [-2.28, -2.0, 40.89], [-5.34, 4.23, 40.25], [-1.77, -0.44, 38.34], [-4.85, -4.59, 37.44], [-2.28, -2.0, 35.58], [-5.34, 4.24, 34.67], [-1.76, -0.45, 32.82], [-4.83, -4.61, 31.91], [-1.29, 1.06, 30.19], [-5.3, 4.23, 29.01], [-8.42, 0.08, 40.89], [-6.37, 1.12, 40.25], [-7.9, 1.64, 38.34], [-5.85, 2.68, 37.44], [-8.42, 0.08, 35.58], [-6.37, 1.12, 34.67], [-7.9, 1.64, 32.81], [-5.86, 2.68, 31.91], [-2.29, -2.01, 30.11], [-6.27, 1.14, 29.14], [-4.32, 2.16, 40.89], [-7.4, -2.0, 40.25], [-3.8, 3.71, 38.34], [-6.89, -0.44, 37.44], [-4.32, 2.16, 35.58], [-7.4, -2.0, 34.67], [-3.8, 3.71, 32.82], [-6.9, -0.44, 31.92], [-8.4, 0.09, 30.07], [-7.34, -2.06, 29.1], [-5.35, -0.96, 40.89], [-3.3, 0.08, 40.25], [-4.84, 0.6, 38.34], [-2.79, 1.64, 37.44], [-5.35, -0.96, 35.58], [-3.3, 0.08, 34.67], [-4.84, 0.6, 32.83], [-2.78, 1.64, 31.97], [-4.27, 2.19, 30.18], [-3.36, 0.1, 29.19]], "relaxed_positions_A": [[-7.44, -1.47, 7.11], [-5.14, -4.12, 7.45], [-8.68, -0.18, 8.0], [-6.31, -2.71, 8.28], [-4.76, 3.68, 8.77], [-2.76, 1.36, 9.17], [-7.5, -1.19, 9.68], [-5.56, -3.47, 10.21], [-3.85, 2.86, 10.59], [-1.61, 0.26, 10.97], [-5.05, 4.31, 11.33], [-3.2, 1.36, 11.93], [-7.86, -1.33, 12.24], [-0.9, 0.89, 12.93], [-9.41, -0.19, 13.2], [-7.2, -2.78, 13.63], [-5.47, -1.71, 13.91], [-3.63, 1.3, 14.61], [-8.27, -1.25, 14.83], [-6.44, -3.44, 15.53], [-4.7, 2.83, 15.81], [-2.49, 0.24, 16.23], [-5.88, -0.85, 16.51], [-4.07, 1.37, 17.22], [-8.69, -1.33, 17.44], [-1.76, 0.88, 18.15], [-5.15, -0.21, 18.42], [-2.93, 2.4, 18.85], [-6.34, -1.72, 19.13], [-4.5, 1.28, 19.83], [-4.0, 3.93, 20.05], [-2.18, 1.75, 20.75], [-5.58, -2.38, 21.03], [-3.36, 0.23, 21.46], [-6.75, -0.86, 21.73], [-4.93, 1.35, 22.43], [-4.42, 3.85, 22.66], [-2.68, 0.76, 23.44], [-6.04, -0.25, 23.68], [-3.78, 2.39, 24.01], [-7.05, -1.95, 24.19], [-5.31, -3.96, 25.09], [-4.77, 3.91, 25.3], [-3.08, 1.88, 26.02], [-6.44, -2.41, 26.21], [-4.04, 0.21, 26.53], [-7.28, -0.63, 26.42], [-4.96, -3.26, 27.56], [-2.32, -1.47, 7.11], [-5.13, 1.07, 7.45], [-3.56, -0.18, 8.0], [-6.3, 2.48, 8.28], [-4.77, -1.52, 8.77], [-7.87, 1.36, 9.17], [-2.38, -1.19, 9.68], [-5.55, 1.72, 10.21], [-3.86, -2.34, 10.59], [-6.73, 0.26, 10.97], [-5.06, -0.89, 11.33], [-8.32, 1.36, 11.93], [-2.74, -1.33, 12.24], [-6.02, 0.89, 12.93], [-4.29, -0.19, 13.2], [-7.19, 2.41, 13.63], [-5.46, 3.48, 13.91], [-8.75, 1.3, 14.61], [-3.15, -1.25, 14.83], [-6.43, 1.76, 15.53], [-4.72, -2.37, 15.81], [-7.61, 0.24, 16.23], [-5.87, 4.34, 16.51], [-4.09, -3.83, 17.22], [-3.58, -1.33, 17.44], [-6.88, 0.88, 18.15], [-5.14, 4.99, 18.42], [-2.95, -2.79, 18.85], [-6.32, 3.47, 19.13], [-4.51, -3.91, 19.83], [-4.01, -1.26, 20.05], [-7.29, 1.75, 20.75], [-5.57, 2.82, 21.03], [-8.47, 0.23, 21.46], [-1.63, -0.86, 21.73], [-4.95, -3.85, 22.45], [-4.43, -1.35, 22.67], [-7.79, 0.76, 23.42], [-0.9, -0.22, 23.67], [-3.79, -2.81, 24.05], [-1.93, -1.92, 24.17], [-5.28, 1.25, 25.01], [-4.81, -1.31, 25.32], [-8.08, 1.82, 25.93], [-6.41, 2.86, 26.17], [-9.05, 0.17, 26.6], [-2.26, -0.64, 26.45], [-5.74, 1.34, 27.54], [-1.24, 1.12, 40.81], [-4.32, -3.04, 40.17], [-5.85, -2.52, 38.26], [-3.8, -1.48, 37.36], [-1.23, 1.12, 35.5], [-4.31, -3.04, 34.59], [-5.85, -2.53, 32.75], [-3.8, -1.48, 31.86], [-5.34, -0.97, 30.05], [-4.36, -3.04, 29.07], [-2.27, -2.0, 40.81], [-5.32, 4.23, 40.17], [-1.75, -0.44, 38.26], [-4.83, -4.6, 37.36], [-2.27, -2.0, 35.5], [-5.32, 4.23, 34.59], [-1.74, -0.42, 32.74], [-4.82, -4.61, 31.82], [-1.27, 1.07, 30.03], [-5.3, 4.21, 28.85], [-8.4, 0.08, 40.81], [-6.35, 1.11, 40.17], [-7.89, 1.63, 38.26], [-5.84, 2.67, 37.36], [-8.4, 0.08, 35.5], [-6.35, 1.12, 34.59], [-7.89, 1.64, 32.74], [-5.85, 2.69, 31.83], [-2.28, -2.01, 30.0], [-6.3, 1.13, 29.06], [-4.3, 2.15, 40.81], [-7.38, -2.0, 40.17], [-3.79, 3.71, 38.26], [-6.87, -0.44, 37.36], [-4.3, 2.16, 35.5], [-7.38, -2.0, 34.59], [-3.79, 3.7, 32.74], [-6.87, -0.44, 31.85], [-8.39, 0.09, 29.95], [-7.35, -1.99, 29.0], [-5.33, -0.96, 40.81], [-3.29, 0.08, 40.17], [-4.82, 0.6, 38.26], [-2.77, 1.64, 37.36], [-5.33, -0.96, 35.5], [-3.28, 0.08, 34.59], [-4.81, 0.61, 32.75], [-2.76, 1.64, 31.85], [-4.26, 2.2, 30.04], [-3.33, 0.08, 29.1]], "largest_force_eV_per_A": 0.061}, "notes_on_the_results": {"warnings": ["HfZrO₄'s bare levels, and so the dipole, are those of its partly filled plane, and may be far from a real surface's. So may the line-up, where the crystals hardly bond."]}, "run_times": ["structure search with the learned potential PET-MAD and D3 (146 atoms): 297 s on 16 vCPUs (AMD EPYC).", "r²SCAN+rVV10 potentials and edges of a bulk crystal in our DFT code (12 atoms): 6 s on 16 vCPUs (AMD EPYC).", "HSE06 band edges of a bulk crystal in our DFT code (12 atoms): 9 s on 16 vCPUs (AMD EPYC).", "r²SCAN+rVV10 relaxation of a slab in our DFT code, 5 runs (50 to 146 atoms): 48 to 459 s each on 16 vCPUs (AMD EPYC, Intel Xeon).", "r²SCAN+rVV10 single point of a slab in our DFT code, 2 runs (146 atoms): 338 to 1,053 s each on 60 vCPUs (AMD EPYC, Intel Xeon).", "r²SCAN+rVV10 single point of a slab in our DFT code, 3 runs (50 to 96 atoms): 51 to 226 s each on 16 vCPUs (AMD EPYC, Intel Xeon)."]}